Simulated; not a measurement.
{"subject": "Segregation of N to the Σ19 (331)[1-10] symmetric tilt boundary of Cu (fcc)", "series": ["Guests at the Σ19 (331)[1-10] symmetric tilt boundary of Cu (fcc), in which the guest changes", "N at the grain boundaries of Cu (fcc), in which the boundary changes", "N at the Σ19 (331)[1-10] symmetric tilt boundary of fcc metals, in which the host changes"], "method": "Plane-wave PAW r²SCAN, at a cutoff of 510 eV, with no spin–orbit coupling, zero-point energy or entropy. The periodic cell has 224 sites and one guest for every 1.11 nm² of the boundary, 10.1 Å from its images. Its size is fixed, and its second boundary, whose atoms are held, is 11.7 Å away. The learned potential PET-MAD proposed forms at the boundary from 66 starts. r²SCAN relaxed 7 of those forms, mostly the likeliest to be lowest. The perfect crystal, in a cell of 108 sites, was searched likewise. The starts had the guest both on sites and in holes, and an atom that it replaces goes to the perfect crystal. A guest beside a vacancy wasn't tried, and a large one may lie lower there. Relaxations ran to 0.015 eV/Å, looser than the program's default, on 4 k-points with a Gaussian smearing of 0.25 eV. Each energy is a single point on 24 k-points, at a smearing of 0.15 eV, with a search for lower electronic states, extrapolated to no smearing. In those the program solves a few k-points and interpolates to the rest, which isn't its default, and the search's trials take a coarser mesh. The other cells' meshes are about as dense. The other methods are such single points on r²SCAN's lowest structures, scaled to their own volume of Cu: PBEsol (480 eV, lengths × 0.9964) and RPBE (480 eV, lengths × 1.0269). Neighbours are an element's atoms up to 1.25 times as far as its nearest. A segregation energy is a form's energy less that of the guest's lowest form in the perfect crystal, so a negative one means that the boundary binds it. Whether the guest would dissolve or precipitate isn't tested.", "known_errors": "In our tests on 14 cases in metals, twice the area moved the lowest segregation energy by 0.04 eV on average (6% of the mean size, and at most 0.20 eV), and the change in the work of separation by 0.05 eV on average (5% of the mean size, and at most 0.39 eV). Harder searches on other potentials found a form over 0.05 eV lower, in the bulk or at the boundary, in none of 40 random cases, and on the faces in 1 of 40.", "lab_check": "This sort missed its lab check, of segregation energies in metals. Differences between guests' enthalpies in one metal were off by 0.43 eV, or 139% of their measured size. The median of three of our higher-energy boundaries stood for a polycrystal. Ours is the lowest site's energy at 0 K, while a measurement is made hot, and averages over many sites.", "clean_boundary": {"method": "r²SCAN", "crystal": "fcc", "sigma": 19, "disorientation_deg": 26.53, "energy_J_m2": 0.893, "excess_volume_A": 0.22, "work_of_separation_J_m2": 2.73, "roomiest_hole_radius_A": 2.01, "roomiest_hole_radius_in_the_bulk_A": 1.79, "repeat_in_coincidence_cells": 2, "found_by": "A search of 4,883 trials on interatomic potentials, ranked by the learned PET-MAD, varied the grains' slide, the boundary's number of atoms and its repeat, at the crystal's composition. r²SCAN relaxed the lowest candidates, and this is the lowest of those that ended soundly, or the simplest that ties with it. Another form lies within 3% of its energy."}, "in_the_perfect_crystal": [{"form": "interstitial", "r²SCAN": {"nearest_site_of_the_clean_cell_A": 1.79, "guest_to_neighbours_A": {"Cu": [1.91, 1.91, 1.91, 1.91, 1.91, 1.91]}, "guest_Voronoi_volume_A3": 7.0, "largest_move_of_the_host_A": 0.13, "guest_Bader_charge_e": -1.26}}, {"form": "off its site, with one Cu site left empty 1.6 Å away", "r²SCAN": {"site_without_the_guest": {"neighbours": "12 Cu at a mean 2.53 Å", "Voronoi_volume_A3": 11.4}, "guest_off_that_site_A": 1.63, "guest_to_neighbours_A": {"Cu": [1.88, 1.89, 1.89, 1.89, 1.98]}, "guest_Voronoi_volume_A3": 9.6, "largest_move_of_the_host_A": 0.1, "guest_Bader_charge_e": -1.16, "above_the_lowest_eV": 0.8}}], "at_the_boundary": [{"form": "interstitial, 0.2 Å from the plane", "such_places_per_nm2": 7.18, "r²SCAN": {"nearest_site_of_the_clean_cell_A": 1.97, "guest_to_neighbours_A": {"Cu": [2.04, 2.05, 2.06, 2.09, 2.1, 2.17, 2.32, 2.34]}, "guest_Voronoi_volume_A3": 8.4, "largest_move_of_the_host_A": 0.11, "guest_Bader_charge_e": -1.2, "segregation_energy_eV": -0.7}}, {"form": "interstitial, 1.0 Å from the plane", "such_places_per_nm2": 7.18, "r²SCAN": {"nearest_site_of_the_clean_cell_A": 1.73, "guest_to_neighbours_A": {"Cu": [1.88, 1.88, 1.88, 1.89, 1.93]}, "guest_Voronoi_volume_A3": 8.5, "largest_move_of_the_host_A": 0.2, "guest_Bader_charge_e": -1.18, "segregation_energy_eV": -0.53}}, {"form": "interstitial, 0.2 Å from the plane", "such_places_per_nm2": 7.18, "r²SCAN": {"nearest_site_of_the_clean_cell_A": 1.64, "guest_to_neighbours_A": {"Cu": [1.9, 1.92, 1.97, 2.01, 2.01]}, "guest_Voronoi_volume_A3": 9.0, "largest_move_of_the_host_A": 0.26, "guest_Bader_charge_e": -1.15, "segregation_energy_eV": -0.49}}, {"form": "interstitial, 0.6 Å from the plane", "such_places_per_nm2": 7.18, "r²SCAN": {"nearest_site_of_the_clean_cell_A": 1.74, "guest_to_neighbours_A": {"Cu": [1.92, 1.92, 1.93, 1.93, 1.94, 1.97]}, "guest_Voronoi_volume_A3": 7.4, "largest_move_of_the_host_A": 0.18, "guest_Bader_charge_e": -1.23, "segregation_energy_eV": -0.43}}, {"form": "interstitial, 3.5 Å from the plane", "such_places_per_nm2": 7.18, "r²SCAN": {"nearest_site_of_the_clean_cell_A": 1.75, "guest_to_neighbours_A": {"Cu": [1.92, 1.92, 1.95, 1.95, 1.96, 1.96]}, "guest_Voronoi_volume_A3": 7.4, "largest_move_of_the_host_A": 0.18, "guest_Bader_charge_e": -1.25, "segregation_energy_eV": -0.33}}, {"form": "interstitial, 2.7 Å from the plane", "such_places_per_nm2": 7.18, "r²SCAN": {"nearest_site_of_the_clean_cell_A": 1.69, "guest_to_neighbours_A": {"Cu": [1.91, 1.93, 1.93, 1.95, 1.95, 1.97]}, "guest_Voronoi_volume_A3": 7.3, "largest_move_of_the_host_A": 0.26, "guest_Bader_charge_e": -1.24, "segregation_energy_eV": -0.25}}], "lowest_form": {"segregation_energy_eV": {"r²SCAN": -0.7, "PBEsol": -0.74, "RPBE": -0.48}, "agreement": "The methods agree on the sign. In r²SCAN, PBEsol and RPBE the boundary binds the guest. They span 0.26 eV, or 35% of the largest."}, "cohesion": {"method": "The cell is parted at the weakest cut that was found for the clean boundary (others may be as weak) by 13 Å of vacuum, with a dipole correction, and relaxed. The change in the work of separation is the guest's energy on the faces less that in its lowest form at the boundary (Rice and Wang's measure), so a positive one strengthens it and a negative one embrittles it. This is ideal brittle parting, with no plasticity, and it matters only as far as the guest gathers there. r²SCAN relaxed 4 of the potential's forms on the faces.", "lab_check": "This sort passed its lab check, of the sign of a guest's effect on cohesion in metals. Most of those measurements are loose, and the size of the change is unchecked.", "with_the_guest_in_its_lowest_form_on_or_just_under_either_face": {"form": "added, 0.1 Å beyond the outermost plane of a face", "r²SCAN": {"guest_to_neighbours_A": {"Cu": [1.94, 1.97, 1.97, 2.0, 2.0]}, "largest_move_of_the_host_A": 0.39, "guest_Bader_charge_e": -1.17, "change_in_work_function_eV": 0.1, "segregation_energy_eV": -1.1}, "change_in_work_of_separation_eV_per_guest": {"r²SCAN": -0.39, "PBEsol": -0.38, "RPBE": -0.44}, "at_this_coverage": {"r²SCAN": {"J_m2": -0.06, "percent_of_the_clean_work": -2.1}}, "agreement": "The methods agree on the sign. In r²SCAN, PBEsol and RPBE it lowers the work of separation of the boundary. They span 0.06 eV, or 14% of the largest."}, "with_the_guest_left_where_that_cut_finds_it": {"form": "added, 0.2 Å beyond the outermost plane of a face", "r²SCAN": {"guest_to_neighbours_A": {"Cu": [1.93, 1.98, 1.98, 2.0, 2.01]}, "largest_move_of_the_host_A": 0.36, "guest_Bader_charge_e": -1.17, "change_in_work_function_eV": 0.08, "segregation_energy_eV": -1.04}, "change_in_work_of_separation_eV_per_guest": {"r²SCAN": -0.34, "PBEsol": -0.33, "RPBE": -0.39}, "at_this_coverage": {"r²SCAN": {"J_m2": -0.05, "percent_of_the_clean_work": -1.8}}, "agreement": "The methods agree on the sign. In r²SCAN, PBEsol and RPBE it lowers the work of this parting, which isn't the easiest. They span 0.06 eV, or 15% of the largest."}}, "structure": {"about": "The lowest form at the boundary, relaxed in r²SCAN, in Å, from the guest outwards. The boundary is normal to z.", "cell": [[10.113, 0.0, 0.0], [5.057, 11.021, 0.0], [0.0, 0.0, 23.415]], "atoms": "N 0.00 0.00 0.00; Cu 0.01 -0.31 2.01; Cu -1.28 -0.06 -1.60; Cu 1.30 -0.06 -1.60; Cu -1.28 -1.63 0.25; Cu 1.30 -1.63 0.24; Cu 0.01 1.96 -0.92; Cu -1.28 1.58 1.12; Cu 1.30 1.59 1.13; Cu 0.01 -2.24 -2.22; Cu -2.55 -0.32 2.00; Cu 2.57 -0.32 2.00; Cu -2.54 1.99 -0.93; Cu 2.56 1.99 -0.93; Cu 0.01 1.28 -3.32; Cu 0.01 -3.54 1.28; Cu -1.26 -2.21 2.91; Cu 1.28 -2.21 2.91; Cu -1.26 1.26 3.54; Cu 1.28 1.26 3.55; Cu -2.53 -2.20 -2.15; Cu 2.54 -2.20 -2.15; Cu -1.26 3.86 0.14; Cu 1.27 3.86 0.14; Cu -3.79 -0.05 -1.56; Cu 3.81 -0.05 -1.56; Cu -3.79 -1.64 0.23; Cu 3.81 -1.64 0.23; Cu 0.01 3.32 2.50; Cu -1.26 -3.91 -0.75; Cu 1.27 -3.91 -0.75; Cu -1.26 -0.81 -3.96; Cu 1.28 -0.81 -3.96; Cu -3.79 1.58 1.11; Cu 3.81 1.58 1.11; Cu -1.25 3.30 -2.53; Cu 1.27 3.30 -2.53; Cu -2.52 1.28 -3.31; Cu 2.54 1.28 -3.30; Cu -2.51 -3.53 1.28; Cu 2.53 -3.53 1.28; Cu 0.01 -0.75 4.47; Cu -2.51 3.31 2.49; Cu 2.53 3.31 2.49; Cu -2.52 -0.75 4.48; Cu 2.54 -0.75 4.48; Cu -3.79 -2.22 2.90; Cu 3.81 -2.22 2.90; Cu -3.79 1.26 3.53; Cu 3.81 1.26 3.53; Cu 0.01 5.18 -1.58; Cu -5.05 -0.33 1.95; Cu 3.80 3.87 0.14; Cu -1.26 -4.28 -3.17; Cu 1.28 -4.28 -3.17; Cu -3.79 -3.93 -0.75; Cu 5.06 1.98 -0.92; Cu -3.79 -0.81 -3.94; Cu 3.80 -0.81 -3.94; Cu 0.01 -2.83 -4.76; Cu 0.01 -4.24 3.67; Cu 3.80 3.32 -2.54; Cu 0.01 0.69 -5.69; Cu 0.01 2.69 5.12; Cu -1.26 2.75 -4.97; Cu 1.27 2.75 -4.97; Cu -5.05 -2.20 -2.14; Cu -1.26 5.46 1.91; Cu 1.28 5.46 1.91; Cu -2.52 5.19 -1.58; Cu 2.54 5.19 -1.58; Cu -2.52 -2.83 -4.75; Cu 2.54 -2.83 -4.74; Cu -1.26 -2.77 5.34; Cu -2.52 -4.24 3.67; Cu 1.27 -2.77 5.33; Cu 2.54 -4.24 3.67; Cu 5.07 1.29 -3.31; Cu -1.25 0.68 6.05; Cu 1.27 0.68 6.05; Cu -2.52 0.69 -5.68; Cu 2.54 0.69 -5.68; Cu 0.01 4.76 -4.11; Cu -5.05 -3.54 1.28; Cu -2.52 2.69 5.11; Cu 2.54 2.69 5.12; Cu -1.25 4.70 4.30; Cu 1.27 4.70 4.30; Cu -3.79 -4.27 -3.16; Cu 5.07 3.32 2.50; Cu -1.26 -1.38 -6.39; Cu 1.27 -1.38 -6.39; Cu -2.52 4.76 -4.11; Cu 2.53 4.76 -4.11; Cu -5.05 -0.75 4.47; Cu -3.78 2.74 -4.97; Cu 3.80 2.74 -4.97; Cu 3.80 5.46 1.92; Cu 0.01 -1.32 6.97; Cu -3.78 -2.77 5.33; Cu -3.78 0.69 6.04; Cu 3.80 0.68 6.04; Cu 3.80 4.70 4.30; Cu 6.32 3.87 0.14; Cu 5.06 5.19 -1.58; Cu -6.32 -3.93 -0.74; Cu -5.05 -2.82 -4.74; Cu -2.52 -1.32 6.97; Cu 2.54 -1.32 6.98; Cu -5.05 -4.24 3.67; Cu -3.78 -1.38 -6.38; Cu 3.80 -1.38 -6.38; Cu -1.26 -4.83 -5.68; Cu 1.28 -4.83 -5.68; Cu 6.33 3.31 -2.54; Cu 5.07 0.68 -5.67; Cu 5.07 2.69 5.11; Cu 0.01 -4.83 6.04; Cu 0.01 4.19 -6.61; Cu -1.26 2.18 -7.42; Cu 1.27 2.18 -7.41; Cu 0.01 2.12 7.61; Cu 0.01 -3.40 -7.25; Cu -1.26 4.14 6.75; Cu 1.27 4.14 6.75; Cu 0.01 0.09 -8.05; Cu 5.07 4.76 -4.11; Cu -2.52 -4.83 6.04; Cu 2.54 -4.83 6.04; Cu -2.52 4.19 -6.61; Cu 2.54 4.19 -6.61; Cu -6.31 -4.27 -3.16; Cu -2.52 2.12 7.61; Cu 2.54 2.12 7.61; Cu -3.79 -4.83 -5.68; Cu -2.52 -3.40 -7.25; Cu 2.54 -3.40 -7.25; Cu -2.52 0.09 -8.05; Cu 2.54 0.09 -8.05; Cu -1.25 -3.33 7.78; Cu 1.27 -3.33 7.78; Cu 6.33 5.46 1.92; Cu -3.78 2.18 -7.41; Cu 3.80 2.18 -7.41; Cu -1.25 0.12 8.55; Cu 1.27 0.12 8.55; Cu -5.05 -1.32 6.97; Cu -6.31 -2.77 5.33; Cu 3.80 4.13 6.75; Cu 6.34 4.70 4.30; Cu -1.26 -1.94 -8.82; Cu 1.27 -1.94 -8.81; Cu -5.05 -4.83 6.04; Cu -3.78 -3.33 7.78; Cu 5.07 4.19 -6.61; Cu -3.78 0.12 8.55; Cu 3.80 0.12 8.55; Cu 5.07 2.12 7.61; Cu -5.05 -3.39 -7.24; Cu 5.07 0.09 -8.04; Cu -6.31 -4.83 -5.68; Cu 0.01 -1.95 9.57; Cu -3.78 -1.94 -8.81; Cu 3.80 -1.94 -8.81; Cu 0.01 3.56 -9.22; Cu -1.26 -5.39 -8.19; Cu 1.27 -5.39 -8.19; Cu -1.25 3.58 9.17; Cu 1.27 3.58 9.18; Cu -1.25 1.42 -9.79; Cu 1.27 1.42 -9.79; Cu 0.01 -5.42 8.41; Cu -2.52 -1.95 9.58; Cu 2.54 -1.95 9.57; Cu 6.33 4.13 6.75; Cu -2.52 3.56 -9.22; Cu 2.54 3.56 -9.22; Cu 0.01 1.70 10.12; Cu -2.52 -5.42 8.41; Cu 2.54 -5.42 8.41; Cu 0.01 -0.61 -10.42; Cu 0.01 -3.81 -9.76; Cu -3.78 -5.39 -8.19; Cu -6.31 -3.33 7.77; Cu 3.80 3.57 9.17; Cu -2.52 1.70 10.12; Cu 2.54 1.70 10.12; Cu -3.78 1.42 -9.79; Cu 3.80 1.42 -9.79; Cu -2.52 -0.61 -10.42; Cu 2.54 -0.61 -10.42; Cu -2.52 -3.81 -9.76; Cu 2.54 -3.81 -9.76; Cu -5.05 -1.95 9.58; Cu -1.25 -4.09 10.15; Cu 1.27 -4.09 10.15; Cu -1.25 -0.21 10.97; Cu 1.27 -0.21 10.97; Cu 5.07 3.56 -9.22; Cu -5.05 -5.42 8.41; Cu 5.07 1.70 10.12; Cu -3.78 -4.09 10.15; Cu -5.05 -0.61 -10.42; Cu -3.78 -0.21 10.97; Cu 3.80 -0.21 10.97; Cu -5.05 -3.81 -9.76; Cu -6.31 -5.39 -8.19; Cu 6.33 3.57 9.17; Cu -1.25 -2.50 -11.49; Cu 1.27 -2.50 -11.49; Cu 0.01 4.90 10.79; Cu -1.25 5.30 -10.60; Cu 1.27 5.30 -10.60; Cu -1.25 3.01 -11.57; Cu 1.27 3.01 -11.57; Cu -2.52 4.90 10.79; Cu 2.54 4.90 10.79; Cu -3.78 -2.50 -11.49; Cu 3.80 -2.50 -11.49; Cu 3.80 5.30 -10.60; Cu 3.80 3.01 -11.57; Cu -6.31 -4.09 10.15; Cu 5.07 4.90 10.79; Cu 6.33 5.30 -10.60; Cu 6.33 3.01 -11.57"}, "run_times": ["relaxations with the learned potential PET-MAD, which propose the guest's sites, 4 runs (108 to 224 atoms): 190 to 547 s each on 16 vCPUs (AMD EPYC, Intel Xeon).", "r²SCAN relaxation, 3 runs (108 to 109 atoms): 95 to 154 s each on 8 vCPUs (AMD EPYC).", "r²SCAN single point, with a search for lower electronic states, in the DFT code, 2 runs (108 to 224 atoms): 36 to 99 s each on one H200.", "r²SCAN single point, with a search for lower electronic states, in the DFT code, 2 runs (108 to 109 atoms): 411 to 414 s each on 16 vCPUs (AMD EPYC).", "PBEsol stresses of the perfect crystal, for its lattice, in the DFT code (1 atoms): 4 s on 16 vCPUs (AMD EPYC).", "PBEsol single point, with a search for lower electronic states, in the DFT code, 2 runs (108 to 109 atoms): 22 to 26 s each on one H200.", "RPBE stresses of the perfect crystal, for its lattice, in the DFT code (1 atoms): 5 s on 16 vCPUs (AMD EPYC).", "RPBE single point, with a search for lower electronic states, in the DFT code (109 atoms): 30 s on one H200.", "RPBE single point, with a search for lower electronic states, in the DFT code, 5 runs (108 to 225 atoms): 30 to 69 s each on one H100.", "r²SCAN relaxation, 9 runs (224 to 225 atoms): 260 to 1,294 s each on 16 vCPUs (AMD EPYC, Intel Xeon).", "r²SCAN single point, with a search for lower electronic states, in the DFT code, 7 runs (224 to 225 atoms): 809 to 1,495 s each on 32 vCPUs (AMD EPYC, Intel Xeon).", "PBEsol single point, with a search for lower electronic states, in the DFT code, 4 runs (224 to 225 atoms): 42 to 61 s each on one H100.", "PBEsol single point, with a search for lower electronic states, in the DFT code (224 atoms): 644 s on 32 vCPUs (AMD EPYC).", "RPBE single point, with a search for lower electronic states, in the DFT code (224 atoms): 646 s on 32 vCPUs (AMD EPYC).", "r²SCAN relaxation (224 atoms): 20 s on one H200.", "r²SCAN relaxation, 4 runs (225 atoms): 23 to 28 s each on one H100.", "r²SCAN relaxation, 2 runs (224 atoms): 515 to 576 s each on 32 vCPUs (Intel Xeon).", "r²SCAN single point, with a search for lower electronic states, in the DFT code, 2 runs (225 atoms): 108 to 113 s each on one H100."]}